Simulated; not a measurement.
{"series": "Adsorption of H2O on fluorinated SiO₂, beyond DFT", "what_changes": "its form and face", "about": "These values are gathered from the members' own records, and the series may have further members that aren't given here. A pair of members is compared in the methods that have both. The methods disagree on it if two put it in opposite orders, each by more than any stated margin, and it's otherwise too close to tell if one is within that margin. Signs are counted likewise. A percentage is null where the mean size is within the margin. Agreement between methods doesn't show that they're right.", "quantities": [{"quantity": "adsorption energy, in eV", "methods_and_checks": ["Plane-wave PAW DFT, with one adsorbate in a periodic slab's cell. A learned potential proposed the poses, r²SCAN+rVV10 relaxed the best, and the other functionals took its lowest structure, which they relaxed again on metals and left as it was elsewhere, so another form may be lower in them. Each value is for the lowest structure found in which the adsorbate stays whole, counted from the clean slab and the free adsorbate, and is negative for binding. A member that reacted in every start, or in effect in its lowest structure, is missing. Reactions weren't searched for and no barrier was calculated, so a member with no remark on a lower product may be only metastable too. Members can also differ in their cell, as each one's coverage shows, and unlike surfaces in their slab's thickness and in how fully they're ended. The methods beyond DFT are single points on r²SCAN+rVV10's structures. The RPA takes the whole slab and PBEsol's orbitals, and rSE adds renormalised single excitations. A CCSD(T)-corrected value is RPA+rSE's on the slab, or failing that r²SCAN+rVV10's, plus CCSD(T)'s difference from it on a capped cluster."], "members": [{"member": "α-quartz SiO₂(0001) with 9.7 F per nm²", "note": "0.7 per nm²; hydrogen-bonded; in r²SCAN+rVV10 its class is unchecked against measurements; in CCSD(T) its class is unchecked against measurements", "CCSD(T)-corrected": -0.29, "RPA+rSE": -0.31, "RPA": -0.23, "r²SCAN+rVV10": -0.36, "rev-vdW-DF2": -0.27, "RPBE-D3": -0.21, "HSE06-D3": -0.28, "ωB97M-V": -0.33}, {"member": "α-cristobalite SiO₂(101) with 4.9 F per nm²", "note": "0.6 per nm²; no bond to the surface; in r²SCAN+rVV10 its class is unchecked against measurements; in CCSD(T) its class is unchecked against measurements", "CCSD(T)-corrected": -0.28, "RPA+rSE": -0.31, "RPA": -0.23, "r²SCAN+rVV10": -0.35, "rev-vdW-DF2": -0.26, "RPBE-D3": -0.24, "HSE06-D3": -0.27, "ωB97M-V": -0.33}, {"member": "amorphous SiO₂ with 4.1 F per nm²", "note": "0.7 per nm²; hydrogen-bonded, reaching below the outermost atoms; counted from a metastable form of the clean slab; in r²SCAN+rVV10 its class is unchecked against measurements; in CCSD(T) its class is unchecked against measurements", "CCSD(T)-corrected": -0.32, "RPA+rSE": -0.35, "RPA": -0.26, "r²SCAN+rVV10": -0.38, "rev-vdW-DF2": -0.32, "RPBE-D3": -0.3, "HSE06-D3": -0.33, "ωB97M-V": -0.37}], "agreement": {"margin": 0.05, "all methods": {"on_each_member's_sign": {"agree": 3, "disagree": 0}, "on_each_pair's_order": {"agree": 0, "disagree": 0, "too_close_to_tell": 3}}, "RPA+rSE against CCSD(T)-corrected": {"on_each_member's_sign": {"agree": 3, "disagree": 0}, "on_each_pair's_order": {"agree": 0, "disagree": 0, "too_close_to_tell": 3}, "mean_difference": -0.0267, "mean_absolute_difference_as_percent_of_the_mean_size": 9.0, "mean_absolute_difference_in_changes_between_members_as_percent_of_their_mean_size": null}, "RPA against CCSD(T)-corrected": {"on_each_member's_sign": {"agree": 3, "disagree": 0}, "on_each_pair's_order": {"agree": 0, "disagree": 0, "too_close_to_tell": 3}, "mean_difference": 0.0567, "mean_absolute_difference_as_percent_of_the_mean_size": 19.1, "mean_absolute_difference_in_changes_between_members_as_percent_of_their_mean_size": null}, "r²SCAN+rVV10 against CCSD(T)-corrected": {"on_each_member's_sign": {"agree": 3, "disagree": 0}, "on_each_pair's_order": {"agree": 0, "disagree": 0, "too_close_to_tell": 3}, "mean_difference": -0.0667, "mean_absolute_difference_as_percent_of_the_mean_size": 22.5, "mean_absolute_difference_in_changes_between_members_as_percent_of_their_mean_size": null}, "rev-vdW-DF2 against CCSD(T)-corrected": {"on_each_member's_sign": {"agree": 3, "disagree": 0}, "on_each_pair's_order": {"agree": 0, "disagree": 0, "too_close_to_tell": 3}, "mean_difference": 0.0133, "mean_absolute_difference_as_percent_of_the_mean_size": 4.5, "mean_absolute_difference_in_changes_between_members_as_percent_of_their_mean_size": null}, "RPBE-D3 against CCSD(T)-corrected": {"on_each_member's_sign": {"agree": 3, "disagree": 0}, "on_each_pair's_order": {"agree": 0, "disagree": 0, "too_close_to_tell": 3}, "mean_difference": 0.0467, "mean_absolute_difference_as_percent_of_the_mean_size": 15.7, "mean_absolute_difference_in_changes_between_members_as_percent_of_their_mean_size": null}, "HSE06-D3 against CCSD(T)-corrected": {"on_each_member's_sign": {"agree": 3, "disagree": 0}, "on_each_pair's_order": {"agree": 0, "disagree": 0, "too_close_to_tell": 3}, "mean_difference": 0.00333, "mean_absolute_difference_as_percent_of_the_mean_size": 3.4, "mean_absolute_difference_in_changes_between_members_as_percent_of_their_mean_size": null}, "ωB97M-V against CCSD(T)-corrected": {"on_each_member's_sign": {"agree": 3, "disagree": 0}, "on_each_pair's_order": {"agree": 0, "disagree": 0, "too_close_to_tell": 3}, "mean_difference": -0.0467, "mean_absolute_difference_as_percent_of_the_mean_size": 15.7, "mean_absolute_difference_in_changes_between_members_as_percent_of_their_mean_size": null}}}]}